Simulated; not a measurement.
{"material": "amorphous Sb₂₅Ge₁₀Se₅₁.₄S₁₃.₇", "family": "chalcogenide glasses", "design": {"Ge": 10, "As": 0, "Sb": 25, "Si": 0, "Ga": 0, "chalcogens": {"Se": 79, "S": 21}}, "nominal_atomic_percent": {"Sb": 25, "Ge": 10, "Se": 51.35, "S": 13.65}, "method": "One small cell of this glass. Two learned potentials were used, both NEPs fitted to r²SCAN-D3. The second is the first, fitted further with 1,739 structures of Sb with S, Se or Te. The second quenched this cell from the melt, at the density of its own larger glasses. The first's quench, which is also among the runs, only gave the glass's own record its density. r²SCAN-D3 in the DFT code relaxed the atoms without spin, with the volume held, and HSE06 was run on the result. A gap lies between a cell's highest filled and lowest empty levels at Γ. The gap without tail states leaves about four orbitals per hundred atoms out of each band. The formation energy is from the elements' crystals, with no correction. The quench is many orders of magnitude faster than any real melt's, and the glass has no hydrogen or pores, so a deposited film may be denser or lighter. This composition may crystallise or unmix when it is really melted. The potentials' structures are approximate, which can leave the gaps a little too narrow, and the second's haven't been compared with measurements.", "check_against_measurements": "None of these values has been checked against measurements.", "atoms_in_the_cell": {"Ge": 8, "S": 11, "Sb": 20, "Se": 41}, "shows_crystalline_order": false, "formation_energy_ev_per_atom": -0.189, "r2scan_gap_ev": null, "r2scan_gap_without_tail_states_ev": 1.799, "hse06_gap_ev": null, "hse06_gap_without_tail_states_ev": 2.287, "relaxation": {"converged": true, "largest_force_left_ev_per_angstrom": 0.046}, "structure_from_the_learned_potential": {"cubic_cell_side_angstrom": 13.488, "positions_angstrom": {"Ge": [[12.561, 0.188, 2.489], [1.25, 3.424, 11.818], [10.268, 7.95, 0.723], [11.227, 10.234, 11.718], [9.985, 0.873, 3.846], [3.763, 9.695, 0.782], [3.25, 6.333, 6.785], [8.978, 4.446, 9.369]], "S": [[8.926, 8.553, 5.696], [4.218, 11.254, 12.745], [10.753, 4.122, 10.687], [11.024, 6.099, 1.73], [13.378, 13.237, 0.499], [8.484, 3.926, 0.713], [6.769, 10.877, 4.518], [4.247, 5.336, 8.512], [4.99, 11.891, 7.204], [0.789, 3.923, 9.681], [13.006, 6.663, 11.955]], "Sb": [[9.775, 13.321, 9.615], [6.637, 1.022, 5.618], [8.503, 2.37, 12.325], [9.053, 5.606, 6.228], [11.581, 7.969, 4.42], [6.18, 4.723, 0.57], [1.994, 7.219, 11.568], [6.526, 10.386, 8.354], [6.425, 10.186, 12.391], [13.315, 12.548, 8.269], [3.905, 6.518, 3.434], [12.442, 5.571, 9.635], [13.33, 5.628, 0.823], [1.416, 9.306, 5.667], [5.654, 12.122, 2.722], [3.903, 3.082, 7.54], [9.869, 11.2, 5.829], [2.272, 0.435, 0.755], [3.798, 12.894, 9.118], [7.35, 8.587, 3.745]], "Se": [[9.298, 3.225, 7.381], [12.293, 9.89, 6.101], [9.033, 9.552, 1.964], [5.295, 1.545, 9.15], [10.622, 12.504, 11.951], [6.793, 11.985, 10.372], [11.989, 9.516, 0.353], [9.3, 9.066, 10.938], [2.822, 5.011, 12.731], [0.698, 7.863, 3.67], [7.835, 1.687, 3.383], [8.756, 6.644, 8.584], [1.756, 8.572, 0.288], [1.969, 0.264, 7.447], [10.095, 11.015, 8.446], [10.393, 0.371, 6.121], [6.463, 0.855, 12.976], [11.604, 2.324, 2.921], [5.156, 2.291, 0.786], [5.386, 8.152, 11.09], [2.591, 4.869, 5.026], [7.105, 3.876, 10.717], [3.387, 10.791, 2.844], [2.251, 1.283, 11.748], [6.142, 5.177, 3.141], [1.479, 1.869, 4.342], [1.348, 7.543, 7.587], [12.073, 1.082, 9.228], [12.811, 3.338, 13.216], [10.57, 12.357, 2.703], [4.378, 9.184, 9.234], [9.067, 7.186, 12.325], [0.705, 13.134, 4.135], [4.685, 7.834, 5.582], [5.628, 8.288, 1.058], [11.634, 5.919, 6.03], [13.124, 9.665, 10.321], [4.539, 0.401, 4.231], [5.936, 3.476, 5.989], [1.876, 2.654, 2.162], [0.813, 11.69, 10.538]]}}, "structure_relaxed_by_dft": {"cubic_cell_side_angstrom": 13.488, "positions_angstrom": {"Ge": [[12.716, 0.218, 2.161], [1.317, 3.569, 11.964], [10.073, 8.012, 0.758], [10.895, 10.252, 11.582], [10.252, 0.699, 3.761], [3.591, 9.777, 0.986], [3.158, 6.308, 6.792], [9.209, 4.442, 9.295]], "S": [[9.066, 8.4, 5.684], [4.078, 11.321, 12.942], [10.797, 4.218, 10.877], [10.972, 6.242, 1.76], [0.187, 0.02, 0.202], [8.432, 3.988, 0.644], [6.806, 10.772, 4.733], [4.281, 5.259, 8.388], [4.474, 11.473, 7.188], [0.939, 4.075, 9.825], [12.966, 6.909, 11.93]], "Sb": [[9.741, 0.061, 9.567], [6.924, 0.867, 5.814], [8.552, 2.368, 12.337], [9.262, 5.492, 6.087], [11.564, 8.062, 4.37], [6.027, 4.55, 0.532], [2.057, 7.545, 11.661], [6.207, 10.156, 8.275], [6.262, 10.256, 12.456], [13.348, 12.5, 8.313], [3.743, 6.44, 3.216], [12.494, 5.57, 9.799], [13.276, 5.764, 0.711], [1.528, 9.315, 5.658], [5.602, 12.004, 2.976], [4.091, 2.998, 7.256], [10.236, 11.341, 5.785], [2.48, 0.745, 0.938], [3.636, 12.81, 9.11], [7.372, 8.491, 3.918]], "Se": [[9.961, 3.259, 7.425], [12.287, 9.676, 6.379], [8.858, 9.544, 2.063], [5.318, 1.281, 8.884], [10.189, 12.459, 11.922], [6.436, 11.797, 10.326], [11.715, 9.635, 0.208], [8.915, 8.994, 11.02], [2.678, 5.322, 12.941], [0.742, 8.011, 3.647], [8.038, 1.336, 3.478], [8.894, 6.594, 8.408], [1.498, 8.874, 0.319], [1.836, 0.486, 7.596], [9.58, 11.269, 8.313], [11.055, 0.31, 5.965], [6.401, 0.935, 12.823], [11.604, 2.271, 2.627], [5.465, 2.059, 1.171], [5.16, 8.026, 11.364], [2.645, 4.787, 5.08], [7.298, 3.702, 10.481], [3.232, 10.857, 3.056], [2.731, 1.716, 11.96], [5.971, 5.068, 3.065], [1.401, 2.069, 4.364], [1.316, 7.548, 7.615], [12.143, 0.992, 9.387], [12.826, 3.398, 13.242], [10.872, 12.236, 2.487], [4.251, 8.85, 9.35], [9.073, 7.048, 12.33], [1.015, 13.352, 3.738], [4.318, 7.924, 5.4], [5.297, 8.224, 1.272], [11.799, 5.845, 5.646], [12.579, 9.676, 9.97], [4.7, 0.372, 4.528], [6.368, 3.365, 6.137], [2.106, 3.022, 2.266], [0.821, 11.21, 10.399]]}}, "notes_on_the_results": {"why_null": "Values of r2scan_gap_ev and hse06_gap_ev that aren't known to be sound are left out."}, "run_times": ["the first learned potential's quench at 0.5 K/ps in LAMMPS, 4 melts to a run, 4 runs (399 to 401 atoms): 5,250 to 5,300 s each on 4 vCPUs (AMD EPYC).", "the second learned potential's quench at 0.5 K/ps in LAMMPS, 16 melts to a run: 8,022 s on 16 vCPUs (AMD EPYC).", "the second learned potential's quench of small cells in LAMMPS, 6 cells to a run: 122 s on 8 vCPUs (AMD EPYC).", "r²SCAN-D3 relaxation of the atoms in the DFT code, 6 cells to a run: 381 s on 16 vCPUs (Intel Xeon).", "HSE06 single point, 6 cells to a run: 488 s on 16 vCPUs (Intel Xeon).", "r²SCAN-D3 single point, 6 cells to a run: 83 s on 16 vCPUs (Intel Xeon)."]}